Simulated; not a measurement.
{"series": "Adsorption of Hf(NEtMe)4 on monoclinic HfO₂(-111)", "what_changes": "how the surface is ended", "about": "These values are gathered from the members' own records, and the series may have further members that aren't given here. A pair of members is compared in the methods that have both. The methods disagree on it if two put it in opposite orders, each by more than any stated margin, and it's otherwise too close to tell if one is within that margin. Signs are counted likewise. A percentage is null where the mean size is within the margin. Agreement between methods doesn't show that they're right.", "quantities": [{"quantity": "adsorption energy, in eV", "methods_and_checks": ["Plane-wave PAW DFT, with one adsorbate in a periodic slab's cell. A learned potential proposed the poses, r²SCAN+rVV10 relaxed the best, and the other functionals took its lowest structure, which they relaxed again on metals and left as it was elsewhere, so another form may be lower in them. Each value is for the lowest structure found in which the adsorbate stays whole, counted from the clean slab and the free adsorbate, and is negative for binding. A member that reacted in every start, or in effect in its lowest structure, is missing. Reactions weren't searched for and no barrier was calculated, so a member with no remark on a lower product may be only metastable too. Members can also differ in their cell, as each one's coverage shows, and unlike surfaces in their slab's thickness and in how fully they're ended."], "members": [{"member": "bare monoclinic HfO₂(-111)", "note": "0.8 per nm²; Hf bonded to the surface's O at 2.15 Å; its class is unchecked against measurements", "r²SCAN+rVV10": -3.79, "rev-vdW-DF2": -3.05, "RPBE-D3": -3.0, "HSE06-D3": -4.02, "ωB97M-V": -4.17}, {"member": "chlorinated monoclinic HfO₂(-111), with 2.3 terminal Cl and 6.9 bridging Cl per nm²", "note": "0.8 per nm²; no bond to the surface; its class is unchecked against measurements", "r²SCAN+rVV10": -0.87, "rev-vdW-DF2": -0.78, "RPBE-D3": -0.89, "HSE06-D3": -1.1, "ωB97M-V": -1.01}, {"member": "fluorinated monoclinic HfO₂(-111), with 18.3 F per nm²", "note": "0.8 per nm²; N bonded to the surface's Hf at 2.25 Å, with 2 Hf–O and 5 Hf–F bonds of the slab opened; counted from a metastable form of the clean slab; its class is unchecked against measurements", "r²SCAN+rVV10": -2.05, "rev-vdW-DF2": -1.97, "RPBE-D3": -2.38, "HSE06-D3": -2.36, "ωB97M-V": -2.2}, {"member": "hydroxylated monoclinic HfO₂(-111), with 2.3 terminal OH and 2.3 bridging OH per nm²", "note": "0.8 per nm²; Hf bonded to the surface's O at 2.15 Å, hydrogen-bonded; its class is unchecked against measurements", "r²SCAN+rVV10": -2.51, "rev-vdW-DF2": -1.77, "RPBE-D3": -1.8, "HSE06-D3": -2.58, "ωB97M-V": -2.8}, {"member": "hydroxylated monoclinic HfO₂(-111), with 2.3 terminal OH, 2.3 bridging OH and 2.3 H₂O per nm²", "note": "0.8 per nm²; Hf bonded to the surface's O at 2.28 Å, hydrogen-bonded, with 1 O–H bond of the slab opened; the search also met a lower product of a reaction, at -2.61 eV in r²SCAN+rVV10; its class is unchecked against measurements", "r²SCAN+rVV10": -1.52, "rev-vdW-DF2": -1.15, "RPBE-D3": -1.35, "HSE06-D3": -1.65, "ωB97M-V": -1.59}], "agreement": {"margin": 0.05, "all methods": {"on_each_member's_sign": {"agree": 5, "disagree": 0}, "on_each_pair's_order": {"agree": 9, "disagree": 1}}, "rev-vdW-DF2 against r²SCAN+rVV10": {"on_each_member's_sign": {"agree": 5, "disagree": 0}, "on_each_pair's_order": {"agree": 9, "disagree": 1}, "mean_difference": 0.404, "mean_absolute_difference_as_percent_of_the_mean_size": 18.8, "mean_absolute_difference_in_changes_between_members_as_percent_of_their_mean_size": 28.8}, "RPBE-D3 against r²SCAN+rVV10": {"on_each_member's_sign": {"agree": 5, "disagree": 0}, "on_each_pair's_order": {"agree": 9, "disagree": 1}, "mean_difference": 0.264, "mean_absolute_difference_as_percent_of_the_mean_size": 18.8, "mean_absolute_difference_in_changes_between_members_as_percent_of_their_mean_size": 43.5}, "HSE06-D3 against r²SCAN+rVV10": {"on_each_member's_sign": {"agree": 5, "disagree": 0}, "on_each_pair's_order": {"agree": 10, "disagree": 0}, "mean_difference": -0.194, "mean_absolute_difference_as_percent_of_the_mean_size": 9.0, "mean_absolute_difference_in_changes_between_members_as_percent_of_their_mean_size": 8.5}, "ωB97M-V against r²SCAN+rVV10": {"on_each_member's_sign": {"agree": 5, "disagree": 0}, "on_each_pair's_order": {"agree": 10, "disagree": 0}, "mean_difference": -0.206, "mean_absolute_difference_as_percent_of_the_mean_size": 9.6, "mean_absolute_difference_in_changes_between_members_as_percent_of_their_mean_size": 11.3}}}]}